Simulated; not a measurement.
{"property": "local vibrational modes of a defect", "host": "monoclinic ZrO₂", "formula": "ZrO2", "defect": "N on a site of O paired with Ti on a site of Zr", "symbol": "N_O–Ti_Zr", "charge": "+3", "space_group_of_the_host": "P2_1/c", "series": ["Local modes of N on a site of O paired with another defect, in monoclinic ZrO₂", "Local modes of N_O–Ti_Zr in monoclinic ZrO₂, by charge", "Local modes of N_O–Ti_Zr(+3) across hosts"], "method": "Every value is calculated by DFT, and not measured, in the plane-wave PAW program VASP 6.6.1, and is in the meta-GGA r²SCAN unless it's under another method's name. The cell has 72 sites, on the lattice of r²SCAN in our DFT code, with one mean-value k-point, a cutoff of 500 eV and the PAW files N_GW_new, O_GW_new, Ti_sv_GW and Zr_sv_GW. Its charge has a uniform background, and its forces no correction for that. Each run began with a rough one in PBEsol, from neutral atoms, whose mismatch in charge can set off a BRMIX warning there. The form and spin that it starts from were the lowest at this charge in HSE06, in a search of many sites, shapes and spins in our DFT code, on an earlier build, in which this charge is stable for some Fermi levels. That leaves out states whose carrier spreads into the host's bands. Such a search misses a lower form in about 4% of cases. r²SCAN relaxed that start, and moved the light atom (N#1) by ±0.02 Å along three axes. The other force constants began as the perfect supercell's in r²SCAN, with guessed springs for new bonds. Those that a local mode needs were then calculated, by further moves along it, until at least 95% of it lay along calculated moves. That analysis is by our own code. To compare methods, the screened hybrid HSE06 and the GGAs PBEsol and RPBE were each set to relax the defect in that cell, and to move it there along the highest of those modes, up to three (only the highest of a degenerate set), allowing for a small change in their shape. All keep that one lattice. Each method's own would change its values. There is no dispersion term, spin–orbit coupling, temperature or zero-point expansion of the lattice.", "lab_check": "For modes of heavier atoms, r²SCAN passed a check against 45 measured lines in semiconductors, with none in an oxide. It found no mode for one. Its harmonic values of the rest were 2.0% off on average and 9% at worst, and its changes between defects in one host were 8% off, with the right sign in 269 of the 270 that were over 3%. HSE06 was about 2% off, and PBEsol and RPBE 3 to 4% too low. Over both H and heavier atoms, 45 isotope shifts were 4.6% off. Most of the measured lines were read in abstracts, reviews and tables, and no mode in a gap of the host's bands was among them.", "known_error": "In 95 defects in oxides, nitrides and other crystals with wide gaps, a cell of about twice this size changed local modes by 0.5% on average and 2.6% at most, but for one that relaxed otherwise. A 2×2×2 k-mesh changed those of about 120 defects by 0.2% on average and 3% at most. Harder PAW files at 950 eV changed 115 defects' modes by 0.5% on average and 7% at most. Moving every atom changed three defects' by at most 0.2%. A mode near a band's edge can count as local in one cell and not in another, and one can be missed if it's weakly localised, above all in a gap, or if it lies mostly on a displaced neighbour. Under 1,000 cm⁻¹ HSE06's values, which come from its forces, are now and then rough. ", "definitions": "A local mode here lies outside the perfect crystal's phonon bands (over 1% above their top, or in a gap and 2.5% clear of them), and has at least 30% of its kinetic energy on the light atoms and their neighbours. The defect's other atoms may have modes of their own, which are given apart, and only where they were calculated and lie over 2% above the bands. The point group is that of the atoms within about 3 Å of the defect, to 0.05 Å. Modes that it makes degenerate are given as one, at their mean, since the cell's shape and its k-points can split them, and can lower the point group too. Wavenumbers are harmonic unless they're called anharmonic, and are for each element's commonest isotope. Whether a mode shows in infrared absorption or Raman scattering isn't calculated. A light atom's force constants and own wavenumbers are with every other atom held, along its three principal axes, and aren't lines of a spectrum. Its quartiles are those of the wavenumbers among which its kinetic energy along that axis is shared once all atoms move. Inside the host's bands these are rough, since they rest mostly on the perfect crystal's force constants, and are no sharp lines. A small v is a vacancy.", "structure_in_r²SCAN": {"shape": "One N lies between the sites, with 2 O at 1.43 to 1.45 Å, 1 Ti at 1.99 Å and 2 Zr at 2.50 to 2.84 Å. One Ti lies 0.43 Å from a 7-fold site of Zr, with 6 O at 1.91 to 2.51 Å and 1 N at 1.99 Å. A 3-fold site of O is empty, 1.03 Å from the N and 2.39 Å from the Ti. Those two atoms are 1.99 Å apart. Of the host's other atoms, these have drawn apart: Zr–O from 2.05 to 2.71 Å.", "point_group": "C1", "atoms_Å": {"N#1": "0.000 0.000 0.000", "O#2": "0.178 0.140 -1.416", "O#3": "-0.293 -1.419 0.078", "Ti#4": "1.653 -1.083 0.201", "Zr#5": "-1.781 1.681 0.491", "Zr#6": "-1.314 -1.339 -2.130"}, "largest_force_left_eV/Å": 0.004}, "electrons_in_r²SCAN": {"net_spin_μB": 0, "least_gap_within_one_spin_at_the_k_point_eV": 3.19, "energies_of_other_net_spins_above_it_unrelaxed_eV": {"2 μB": 3.16}}, "top_of_the_host's_phonon_bands_in_r²SCAN": "806 cm⁻¹, from the force constants of a perfect cell of 144 sites. Those lack the long-range field of the longest longitudinal optical waves, which may lie higher, or in a gap. Without that field a gap among the optical bands can also close, and a mode in it then isn't listed.", "local_modes": [{"r²SCAN_wavenumber_cm⁻¹": 926, "degeneracy": 1, "lies": "15% above the host's phonon bands", "shares_of_its_kinetic_energy": {"N#1": 0.56, "O#2": 0.26, "O#3": 0.16}, "moves_for_a_longest_of_1": {"N#1": "0.03 0.63 0.78", "O#2": "0.00 -0.01 -0.63", "O#3": "-0.16 -0.46 -0.07"}, "changes_of_bonds_with_those_moves": {"N#1–O#2": 1.32, "N#1–O#3": 1.06, "N#1–Ti#4": 0.26, "N#1–Zr#5": -0.56, "N#1–Zr#6": 0.91}, "isotopes_in_r²SCAN": [{"change": "¹⁵N in place of ¹⁴N at N#1", "wavenumber_cm⁻¹": 909, "shift_cm⁻¹": -17.3}], "by_method_cm⁻¹": {"r²SCAN": 926, "HSE06": 990, "PBEsol": 925, "RPBE": 902}, "methods'_range_as_%_of_their_mean": 9.4}], "light_atoms_in_r²SCAN": [{"atom": "N#1", "neighbours_Å": {"O#2": 1.434, "O#3": 1.451, "Ti#4": 1.986, "Zr#5": 2.498, "Zr#6": 2.838}, "principal_axes": [{"axis": "-0.05 0.71 0.71", "force_constant_eV/Å²": 29.3, "own_wavenumber_cm⁻¹": 755, "quartiles_cm⁻¹": [430, 930, 930]}, {"axis": "0.75 -0.44 0.49", "force_constant_eV/Å²": 23.1, "own_wavenumber_cm⁻¹": 669, "quartiles_cm⁻¹": [630, 710, 790]}, {"axis": "0.65 0.56 -0.51", "force_constant_eV/Å²": 15.1, "own_wavenumber_cm⁻¹": 542, "quartiles_cm⁻¹": [190, 630, 710]}]}], "bonds_by_method_Å": {"mean from N#1 to O#2 and O#3": {"r²SCAN": 1.442, "HSE06": 1.419, "PBEsol": 1.435, "RPBE": 1.453}}, "host_crystal": {"primitive_cell_Å": ["5.1534 0.0000 -0.0098", "0.0000 5.2249 0.0000", "-0.8617 0.0000 5.2606"], "supercell_matrices": {"72 sites": [[-1, 1, 1], [-1, -1, 1], [1, 0, 2]]}}, "run_times": ["r²SCAN relaxation, force constants and local modes, in VASP, in the small cell (72 atoms): 2,887 s on 16 vCPUs (Intel Xeon).", "HSE06 relaxation and displacements, in VASP, in the small cell (72 atoms): 2,839 s on 32 vCPUs (Intel Xeon).", "PBEsol relaxation and displacements, in VASP, in the small cell (72 atoms): 576 s on 16 vCPUs (Intel Xeon).", "RPBE relaxation and displacements, in VASP, in the small cell (72 atoms): 583 s on 16 vCPUs (Intel Xeon).", "r²SCAN single point at another spin, in VASP, in the small cell (72 atoms): 291 s on 16 vCPUs (Intel Xeon)."]}